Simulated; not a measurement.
{"formula": "Ba2Fe3B5", "space_group": "C2", "property": "Bader charges", "method": {"name": "r²SCAN, with Bader's analysis of the density", "program": "our DFT code", "known_error": "In our tests on over 100 crystals, our DFT code's and VASP's mean charges of an element differed by 0.01 e in the median, and by about 0.3 e at most, in perchlorates, where our DFT code's match a calculation with all the electrons."}, "notes": ["Sites are numbered by element in the order of the structure's list, and are given only where an element's atoms differ by 0.05 e or more.", "A Bader charge is not an oxidation state: in a salt it's usually smaller, and in an alloy it also counts how the atoms share the space.", "Our own script averages the atoms' charges, and gives any maximum of the density on a bond between two like atoms of a non-metal or metalloid to those atoms.", "Electrons between the atoms, as in an electride, count as an atom's unless the density has a maximum there.", "The remaining notes are on the crystal's structure and ground state.", "r²SCAN can give a metal moments that are too large, or that the real one lacks, and can choose the wrong order."], "caution": "The crystal's structure or ground state is in some doubt; see the notes after the results.", "values": {"mean_charges_e": {"Ba": 1.14, "Fe": 0.32, "B": -0.64}, "charges_of_unlike_sites_e": {"Fe1": 0.39, "Fe2": 0.28, "B1": -0.81, "B2": -0.66, "B3": -0.54}, "mean_basin_volumes_Å3": {"Ba": 23.4, "Fe": 12.4, "B": 11.6}}, "structure": {"cell": {"a": 11.148, "b": 3.96, "c": 7.723, "beta": 123.67}, "sites": [["Ba", "4c", 0.1722, 0, 0.7821], ["Fe", "2a", 0, 0.2287, 0], ["Fe", "4c", 0.1375, 0.4974, 0.4129], ["B", "2b", 0, 0.4951, 0.5], ["B", "4c", 0.0426, 0.7326, 0.1267], ["B", "4c", 0.1431, 0.0069, 0.3256]], "relaxed_in": "r²SCAN", "starting_structure": "a guess, made by putting other elements into a structure that a learned potential had relaxed, and scaling its cell"}, "ground_state": {"method": "r²SCAN", "program": "our DFT code", "energy_above_hull_meV_per_atom": 325, "magnetic_order": "antiferromagnetic"}, "notes_on_the_results": {"notes": ["The remaining notes are on the crystal's structure and ground state.", "In its magnetic order, a distortion strains the crystal by up to 0.3% and shifts atoms by up to 0.03 Å, which is averaged out in the structure that is given."]}, "run_times": {"this_property": ["Our DFT code, r²SCAN single point with Bader charges (20 atoms, 378 k-points, spin-polarised): 3.8 min on 16 vCPUs (AMD EPYC)."]}}